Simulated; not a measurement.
{"property": "cleavage", "host": "ZnS", "host_structure": "wurtzite", "plane": "(0 0 0 1)", "series": ["The cleavage of wurtzite ZnS", "The cleavage of wurtzite crystals on (0 0 0 1)"], "definition": "The work of separation is the energy to part the crystal at a cut, per unit area, and so is the sum of the two new faces' energies. The rigid one moves the two sides apart with no atom relaxed, and the traction is its slope with the opening. The cut is the one with the lowest relaxed work that was found in the plane's own cell, and the lowest work also counts any wider cell that was searched. Griffith's toughness is the stress intensity at which a sharp mode-I crack on this plane releases the lowest work, by anisotropic elasticity in plane strain. It is given as a range over the directions of the crack's front. It leaves out lattice trapping and plastic flow, so a ductile metal's real toughness is far higher. The z axis is the plane's normal, so a slab's upper face is (0 0 0 1).", "method": "r²SCAN in VASP 6.6.1 (a patched build), on 12 atoms that are 18.8 Å thick, in a cell of 3.81 × 3.81 Å at 60°, with about 12.5 Å of vacuum once they're apart. The learned potential PET-MAD ranked 3 cuts of the plane's own cell, and searched the lowest for other forms, in 62 relaxations from shakes and bursts of heat. It searched 1 doubled cell and the 2×2 one likewise, for reconstructions and stepped cuts, in 3518 more. r²SCAN then relaxed the starts that are listed, and every value and structure here is DFT's. No atom was added or removed, and a reconstruction of a longer period would be missed. Proposed forms in which a layer peels off were left out, since in a metastable crystal they begin another phase. So were clean faces on which the search's heat or hard shakes had put an atom on another element's site, or sunk one metal below another, which takes diffusion. The slab's middle, with 4 of its atoms, was held as in the crystal. The rest was relaxed on 36 k-points, and the energy is on 100 k-points, with Gaussian smearing of 0.1 eV and, where its faces differ, a dipole correction. A relaxation had that only if the slab has a gap and its two vacuum levels differ by over 1 eV. The closed cell has the same points in the plane, and its cut was opened by lengthening its third vector, with fewer points along that as it opens. All values are from plane waves to 600 eV and the PAW datasets Zn_GW and S_h. Stresses were corrected for the basis's Pulay stress. Moments, parallel on each face, were tried on the atoms that lose bonds, in the rigid cut and in any low slab with a gap under 0.6 eV. A magnetic state is given if it's over 4 meV lower, so where moments are just setting in, a traction can be too high by a few per cent of the peak. PBEsol and r²SCAN+rVV10 repeated the key energies, and the traction at r²SCAN's peak, as single points on its structures, strained to their own lattices, but for r²SCAN+rVV10, which is on r²SCAN's. HSE06 repeated the relaxed work on the unstrained structures and 16 k-points, with r²SCAN's change to the finer mesh added. The other functionals had the starting moments of r²SCAN's magnetic states, and tried no others. Bader's charges are from critic2. Neighbours are listed out to 2.85 Å, or to 1.22 times the nearest one's distance if that is more, and gaps are those on the k-mesh. There is no spin–orbit coupling, zero-point motion or temperature.", "known_errors": "On the cases calculated so far, the main method missed its check against published measurements, most of them taken from abstracts or at second hand: Griffith's toughness was off by 31% (0.18 MPa√m) at the median of 37 measured planes of brittle crystals, and too low in 25, and the order was right in 92% of the pairs whose measurements differ by over 30%. The plane of lowest toughness was one that is seen to cleave most readily in 36 of 47 crystals. In a sample of planes, a finer k-mesh or a thicker slab moved the work by under 1%, but by 3% where a face reconstructs deeply. Single points in a second code, our DFT code, on the same structures gave most works within 2%, and all within about 4%. With dispersion a slab still attracts its images: twice the vacuum raised such functionals' works by up to 0.013 J/m², which is 3% of a layered crystal's. A harder search of the wider cells was then added wherever a wider form competes, except in metallic elements, but such a plane may have a still lower one. The traction is that of the cut of the lowest rigid work, and on the learned potential another cut's peak is over 10% lower in 4% of planes.", "doubts": ["Some of these results are doubtful; see the notes after them."], "rigid_work_of_separation_J_per_m2": {"r2SCAN": 3.29, "PBEsol": 3.07, "r2SCAN+rVV10": 3.55}, "relaxed_work_of_separation_J_per_m2": {"r2SCAN": 3.17, "PBEsol": 2.96, "r2SCAN+rVV10": 3.43, "HSE06": 3.23}, "relaxed_work_of_separation_in_a_wider_cell_J_per_m2": {"r2SCAN": 1.533, "PBEsol": 1.46, "r2SCAN+rVV10": 1.794, "HSE06": 1.392}, "agreement_on_the_lowest_work": "The methods span 0.402 J/m², or 26% of their mean size.", "peak_traction_GPa": {"r2SCAN": 17.2, "PBEsol": 16.8, "r2SCAN+rVV10": 18.0}, "agreement_on_the_traction": "The methods span 1.2 GPa, or 7% of their mean size.", "opening_at_the_peak_r2SCAN_ang": 0.6, "Griffith_toughness_r2SCAN_MPa_sqrt_m": [0.411, 0.411], "stiffness_along_the_normal_r2SCAN_GPa": 151, "cut": {"bonds_broken_in_the_cell": "1 Zn–S of 2.34 Å", "outermost_atoms": "1 Zn on the upper face and 1 S on the lower", "gap_between_its_atomic_planes_ang": 2.34, "bonds_broken_per_nm2": 8.0, "rigid_work_per_broken_bond_r2SCAN_eV": 2.58}, "perfect_crystal_r2SCAN": {"space_group": "P6_3mc (186)", "conventional_cell_to_which_the_indices_refer": {"a_ang": 3.808, "c_ang": 6.251, "gamma": 120.0}, "gap_eV": 2.76, "atoms": [{"element": "S", "neighbours_ang": "4 Zn at 2.336", "bader_charge_e": -0.95}, {"element": "Zn", "neighbours_ang": "4 S at 2.336", "bader_charge_e": 0.95}]}, "rigid_opening_r2SCAN": {"columns": ["opening_ang", "energy_J_per_m2", "traction_GPa", "gap_eV"], "rows": ["0 | 0.0 | 0.0 | 2.76", "0.15 | 0.081 | 9.44 | 2.63", "0.3 | 0.266 | 14.3 | 2.37", "0.45 | 0.5 | 16.4 | 2.03", "0.6 | 0.754 | 17.2 | 1.66", "0.64 | 0.822 | 17.0 | 1.56", "0.8 | 1.092 | 16.8 | 1.17", "1.05 | 1.486 | 14.9 | 0.6", "1.4 | 1.96 | 12.0 | 0.0", "1.9 | 2.445 | 7.25 | 0.0", "2.6 | 2.801 | 3.39 | 0.0", "3.6 | 3.011 | 1.2 | 0.0", "apart | 3.292 | – | 0.0"]}, "starts_on_the_coarser_mesh_r2SCAN": [{"start": "the rigid cut", "work_J_per_m2": 3.17, "ended": "as the one given"}, {"start": "the potential's lowest", "work_J_per_m2": 3.17}, {"start": "a shake of the best", "work_J_per_m2": 3.17}, {"start": "the potential's lowest", "cells": 4, "cut": "another, which is stepped", "work_J_per_m2": 1.53, "ended": "as the one given"}, {"start": "the potential's lowest", "cells": 4, "cut": "another, which is stepped", "work_J_per_m2": 1.85}, {"start": "the potential's lowest", "cells": 4, "work_J_per_m2": 2.65}, {"start": "a shake of the best", "cells": 4, "cut": "another, which is stepped", "work_J_per_m2": 1.53}], "relaxed_slab_r2SCAN": {"slab_gap_eV": 0.0, "work_function_eV": {"upper_face": 2.98, "lower_face": 7.49}, "outermost_atoms_of_the_upper_face": [{"element": "Zn", "depth_ang": 0.0, "moved_outwards_ang": -0.1, "moved_sideways_ang": 0.0, "neighbours_ang": "3 S at 2.273", "bader_charge_e": 0.78}, {"element": "S", "depth_ang": 0.58, "moved_outwards_ang": 0.12, "moved_sideways_ang": 0.0, "neighbours_ang": "3 Zn at 2.273, 1 Zn at 2.469", "bader_charge_e": -0.94}], "outermost_atoms_of_the_lower_face": [{"element": "S", "depth_ang": 0.0, "moved_outwards_ang": 0.05, "moved_sideways_ang": 0.0, "neighbours_ang": "3 Zn at 2.320", "bader_charge_e": -0.77}, {"element": "Zn", "depth_ang": 0.74, "moved_outwards_ang": 0.09, "moved_sideways_ang": 0.0, "neighbours_ang": "3 S at 2.320, 1 S at 2.439", "bader_charge_e": 0.94}], "structure": {"cell_ang": [[3.808, 0.0, 0.0], [1.904, 3.298, 0.0], [0.0, 0.0, 28.9]], "atoms_ang": ["S -1.904 1.099 6.203", "Zn -1.904 -1.099 6.943", "S -1.904 -1.099 9.381", "Zn -1.904 1.099 10.073", "S -1.904 1.099 12.501", "Zn -1.904 -1.099 13.288", "S -1.904 -1.099 15.626", "Zn -1.904 1.099 16.413", "S -1.904 1.099 18.825", "Zn -1.904 -1.099 19.523", "S -1.904 -1.099 21.992", "Zn -1.904 1.099 22.569"]}}, "slab_in_the_wider_cell_r2SCAN": {"cell": "7.62 × 7.62 Å at 60°", "sort": "a stepped cut, which shares the atoms otherwise between the sides", "slab_gap_eV": 1.62, "ionisation_energy_of_the_highest_filled_level_which_may_be_a_surface_state_eV": {"upper_face": 5.59, "lower_face": 5.55}, "outermost_atoms_of_the_upper_face": [{"element": "Zn", "depth_ang": 0.0, "neighbours_ang": "2 S at 2.225, 1 S at 2.338", "bader_charge_e": 0.89}, {"element": "S", "depth_ang": 0.07, "neighbours_ang": "2 Zn at 2.225, 1 Zn at 2.332", "bader_charge_e": -0.86}, {"element": "S", "depth_ang": 0.11, "neighbours_ang": "3 Zn at 2.338, 1 Zn at 2.391", "bader_charge_e": -0.96}, {"element": "Zn", "depth_ang": 2.4, "neighbours_ang": "2 S at 2.328, 2 S at 2.364", "bader_charge_e": 0.93}], "outermost_atoms_of_the_lower_face": [{"element": "Zn", "depth_ang": 0.0, "neighbours_ang": "3 S at 2.273", "bader_charge_e": 0.94}, {"element": "S", "depth_ang": 0.73, "neighbours_ang": "3 Zn at 2.265", "bader_charge_e": -0.89}, {"element": "S", "depth_ang": 0.81, "neighbours_ang": "1 Zn at 2.272, 1 Zn at 2.362, 2 Zn at 2.428", "bader_charge_e": -0.97}, {"element": "S", "depth_ang": 0.81, "neighbours_ang": "1 Zn at 2.273, 1 Zn at 2.363, 2 Zn at 2.427", "bader_charge_e": -0.97}, {"element": "Zn", "depth_ang": 1.45, "neighbours_ang": "3 S at 2.363, 1 S at 2.390", "bader_charge_e": 1.01}], "structure": {"cell_ang": [[7.617, 0.0, 0.0], [3.808, 6.596, 0.0], [0.0, 0.0, 31.3]], "atoms_ang": ["S -1.903 -1.090 11.590", "S 0.006 2.207 11.768", "S 1.905 -1.082 11.767", "S 3.804 2.207 11.768", "Zn -1.903 3.301 7.748", "Zn 0.018 4.421 12.493", "Zn 1.905 1.111 12.532", "Zn 3.792 4.421 12.493", "S -1.903 1.177 8.556", "S -0.064 4.365 8.553", "S 1.905 1.105 8.473", "S 3.874 4.365 8.553", "Zn -1.903 -1.096 9.200", "Zn 0.140 2.125 9.462", "Zn 1.905 -0.933 9.460", "Zn 3.669 2.125 9.462", "S -1.903 -1.099 17.964", "S 0.001 2.199 17.964", "S 1.905 -1.099 17.964", "S 3.809 2.199 17.964", "Zn -1.903 1.088 12.491", "Zn 0.003 4.396 18.751", "Zn 1.905 1.102 18.750", "Zn 3.806 4.396 18.751", "S -1.903 1.099 14.839", "S 0.001 4.397 14.839", "S 1.905 1.099 14.839", "S 3.809 4.397 14.839", "Zn -1.903 -1.099 15.626", "Zn 0.001 2.199 15.626", "Zn 1.905 -1.099 15.626", "Zn 3.809 2.199 15.626", "S -1.903 -0.942 24.253", "S -0.137 2.118 24.256", "S 1.905 -1.101 24.214", "S 3.946 2.118 24.256", "Zn -1.903 1.099 18.738", "Zn 0.120 4.328 24.322", "Zn 1.905 1.235 24.323", "Zn 3.690 4.328 24.322", "S -1.903 1.091 21.051", "S 0.013 4.382 21.095", "S 1.905 1.110 21.095", "S 3.797 4.382 21.095", "Zn -1.903 -1.064 21.924", "Zn -0.041 2.166 21.927", "Zn 1.905 -1.105 21.823", "Zn 3.851 2.166 21.927"]}}, "notes_on_the_results": {"doubts": ["The narrow slab's relaxation reaches its held middle, whose bonds changed by up to 3.8% and whose forces reach 0.8 eV/Å. So a thicker slab may give a lower work.", "The narrow slab relaxed without the dipole correction, though its faces' levels differ by 4.5 eV. With it its ions would move a little, and those levels with them.", "The cut's two faces differ, and charge or a field can pass between them through so thin a slab. The work may then depend on its thickness. The rigid cut has no gap, as is usual for a polar cut, whose work may be much lower with a stepped cut in a larger cell than was searched."]}, "run_times": ["r²SCAN relaxation of the crystal, in VASP (4 atoms): 307 s on 16 vCPUs (Intel Xeon).", "a search of cuts and their faces on the learned potential PET-MAD (12 atoms): 155 s on 16 vCPUs (AMD EPYC).", "r²SCAN relaxation of a slab, in VASP, 2 runs (12 atoms): 374 to 793 s each on 16 vCPUs (AMD EPYC).", "r²SCAN trial of moments, in VASP, 3 runs (12 atoms): 282 to 1,381 s each on 16 vCPUs (AMD EPYC).", "r²SCAN relaxation of a slab, from a shake, in VASP (12 atoms): 910 s on 16 vCPUs (AMD EPYC).", "r²SCAN single point of the closed cell, in VASP, 2 runs (12 atoms): 23 to 99 s each on 16 vCPUs (AMD EPYC, Intel Xeon).", "r²SCAN single point of a slab, in VASP, 3 runs (12 atoms): 68 to 774 s each on 16 vCPUs (AMD EPYC, Intel Xeon).", "r²SCAN single point of a partly opened cut, in VASP, 11 runs (12 atoms): 95 to 165 s each on 16 vCPUs (AMD EPYC).", "PBEsol relaxation of the crystal, in VASP (4 atoms): 61 s on 16 vCPUs (Intel Xeon).", "PBEsol single point of the closed cell, in VASP (12 atoms): 103 s on 16 vCPUs (AMD EPYC).", "PBEsol single point of a slab, in VASP, 2 runs (12 atoms): 144 to 212 s each on 16 vCPUs (AMD EPYC, Intel Xeon).", "PBEsol single point of a partly opened cut, in VASP (12 atoms): 91 s on 16 vCPUs (AMD EPYC).", "r²SCAN+rVV10 single point of the closed cell, in VASP (12 atoms): 80 s on 16 vCPUs (Intel Xeon).", "r²SCAN+rVV10 single point of a slab, in VASP, 2 runs (12 atoms): 272 to 523 s each on 16 vCPUs (AMD EPYC, Intel Xeon).", "r²SCAN+rVV10 single point of a partly opened cut, in VASP (12 atoms): 149 s on 16 vCPUs (Intel Xeon).", "HSE06 single point of the closed cell, in VASP (12 atoms): 554 s on 32 vCPUs (AMD EPYC).", "HSE06 single point of a slab, in VASP, 3 runs (12 to 48 atoms): 1,185 to 7,396 s each on 32 vCPUs (AMD EPYC).", "a search of faces in a wider cell on the learned potential PET-MAD, 4 runs (24 to 48 atoms): 778 to 6,562 s each on 16 vCPUs (AMD EPYC, Intel Xeon).", "r²SCAN relaxation of a slab, in VASP, 4 runs (48 atoms): 956 to 4,963 s each on 32 vCPUs (AMD EPYC, Intel Xeon).", "r²SCAN relaxation of a slab, from a shake, in VASP (48 atoms): 3,824 s on 32 vCPUs (AMD EPYC).", "r²SCAN single point of a slab, in VASP, 4 runs (48 atoms): 589 to 3,635 s each on 32 vCPUs (AMD EPYC, Intel Xeon).", "PBEsol single point of a slab, in VASP, 2 runs (48 atoms): 986 to 1,451 s each on 32 vCPUs (AMD EPYC, Intel Xeon).", "r²SCAN+rVV10 single point of a slab, in VASP, 2 runs (48 atoms): 1,835 to 3,323 s each on 32 vCPUs (AMD EPYC).", "r²SCAN phonons and stiffness of the unstrained crystal, in VASP (32 atoms): 4,164 s on 32 vCPUs (AMD EPYC)."]}